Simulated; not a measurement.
{"formula": "Cs2CuAs", "space_group": "Cmcm", "property": "orbital make-up of the electronic states", "method": {"name": "r²SCAN+rVV10, with Löwdin's projections of the states", "program": "our DFT code", "known_error": "In our tests on 61 crystals, our DFT code and VASP agreed within 0.05 eV on a centre and 1 point on a share nine times in ten, but another choice of orbitals often changes a share by 10 to 60% of itself, and typically moves a centre by 0.1 eV, or by 0.3 for an early metal's d and 0.7 for a metal's p."}, "notes": ["Our DFT code projects the states on free atoms' orbitals, made orthogonal by Löwdin's method, and our own script averages over energy, so counts and shares are approximate.", "A shell's centre is the mean energy of the middle 80% of its filled states, over all its element's atoms, and its marks are the means around their 10% and 90% points. Its count includes its share of the bonds, so a formally empty shell has one too.", "Energies are from the valence-band top, and states are counted down to −12 eV, or −17 for Cs 5p, As 4s and As 4p. A shell may have gaps between its marks, so its centre is a mean and needn't be a level. Weight in a distant band can pull a mark far out, and the centre too.", "The shares of the highest filled and the lowest empty state are means over any states that are degenerate with them. Those within 0.3 eV can differ, since a flatter band nearby can outweigh that state.", "The empty d shell of Cs isn't projected on, so the other atoms' shares take in part of that weight.", "These states are calculated without spin–orbit coupling, which would split Cs 5p.", "The remaining notes are on the crystal's structure and ground state.", "The gap in r²SCAN+rVV10 is typically 20 to 30% too narrow, by our tests."], "caution": "Some of these results are doubtful; see the notes after them.", "values": {"filled_shells": {"Cs 5p": {"electrons_per_atom": 5.9, "centre_eV": -10.04, "lower_mark_eV": -10.8, "upper_mark_eV": -9.4}, "Cu 3d": {"electrons_per_atom": 9.8, "centre_eV": -2.11, "lower_mark_eV": -2.9, "upper_mark_eV": -1.4}, "As 4s": {"electrons_per_atom": 1.7, "centre_eV": -9.85, "lower_mark_eV": -11.0, "upper_mark_eV": -7.5}, "As 4p": {"electrons_per_atom": 4.6, "centre_eV": -1.62, "lower_mark_eV": -3.4, "upper_mark_eV": -0.4}}, "shares_within_0.3_eV_of_the_valence_band_top_percent": {"As 4p": 63, "Cu 3d": 23, "the rest": 15}, "shares_within_0.3_eV_of_the_conduction_band_bottom_percent": {"As 4p": 5, "As 4s": 1, "the rest": 94}, "shares_of_the_highest_filled_state_percent": {"As 4p": 66, "Cu 3d": 22, "the rest": 12}, "shares_of_the_lowest_empty_state_percent": {"As 4p": 5, "As 4s": 1, "the rest": 94}}, "structure": {"cell": {"a": 11.157, "b": 7.566, "c": 6.379}, "sites": [["Cs", "8g", 0.1672, 0.343, 0.25], ["Cu", "4a", 0, 0, 0], ["As", "4c", 0, 0.7781, 0.25]], "relaxed_in": "r²SCAN+rVV10", "starting_structure": "a guess, made by putting other elements into a known structure and scaling its cell"}, "ground_state": {"method": "r²SCAN+rVV10", "program": "our DFT code", "energy_above_hull_meV_per_atom": 0, "magnetic_order": "none"}, "notes_on_the_results": {"notes": ["The highest energy at which Cs 5p holds most of the states is −9.12 eV, and the next band begins 5.40 eV above that.", "The rest of the states lies in shells that aren't named, such as most elements' outer s, or in no orbital, as between the atoms. At the conduction-band bottom it is so large that the named shells are a poor description. Most metals' empty p shells aren't projected on, so their neighbours' counts and shares take in part of that weight."]}, "run_times": {"this_property": ["Our DFT code, r²SCAN+rVV10 single point with density of states (8 atoms, 4×4×4 k-mesh, 9×9×9 k-mesh for the density of states): 20 s on 16 vCPUs (Intel Xeon)."]}}